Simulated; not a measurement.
{"material": "P2₁/c MoO₂(010) on Pm-3m SrTiO₃(100)", "family": "metals on semiconductors and insulators", "design": {"substrate": "SrTiO3", "film": "MoO2", "fit": 1}, "method": "One abrupt interface between two stoichiometric slabs in vacuum, at 0 K, with the film strained to the substrate. Indices are on the axes of each space group's standard setting. Each crystal was relaxed beforehand in r²SCAN+rVV10 in VASP. The learned potential PET-MAD ranked its faces and endings, and with D3 chose the arrangement, and but for magnetic metals and some other magnets set the film's thinning and inner displacements and each slab's far face, which DFT holds as they are. r²SCAN+rVV10 in our DFT code (PAW, 480 eV, dipole correction) relaxed up to 6 Å on each side of the interface, and the same atoms of each slab alone, for up to three pairs of endings. The values are those of the pair with the highest work of separation less the cost of its two cuts, which is the potential's less what the bare slabs gain in DFT. Band edges are those of the unstrained bulk crystals in HSE06, plus any spin–orbit shift from r²SCAN in VASP, lined up by the atoms' potentials in each slab's middle, and followed to the interface along any field there.", "check_against_measurements": {"summary": "The barriers were compared with published measurements on 249 pairs, whatever face was measured and with a pair's two barriers related by its measured gap, and were 0.45 eV off for electrons and 0.53 for holes (root mean square), with the largest misses on wide gaps. Their differences between two substrates under one metal beat predicting none, though for electrons only narrowly without the gaps of over 5 eV, but those between two metals on one substrate didn't: they were 0.44 eV off against 0.38, though 70% of those measured at 0.2 eV or more had the right sign. The works were compared with those of 62 pairs, mostly from liquid drops on ceramics or glass and then raised by 28% (the median by which the solid metals' calculated surface energies exceed their liquids' measured surface tensions), and were 0.76 J/m² too high on average, most of all on nitrides, SiC and diamond, and their differences were worse than predicting none (1.04 against 0.54 J/m²). The dipole is unchecked. Where two metals' barriers were calculated to differ by 0.65 eV or more, the measured difference was typically a third of that, so a ranking of metals is the calculation's, and may not hold in real contacts. The 25 electron barriers that were calculated at 0.6 eV or less, with 1.5 eV or more for holes, were 0.5 eV too low on average. About a fifth of the library was added after this comparison: most of its magnets, ordered alloys and semimetals, every crystal of over 24 atoms, and those with Pr, Nd or a noble gas. Eleven electron barriers with those metals, seven of them Cr's, were then 0.77 eV off, or 0.43 without Cr on BN, which was 2.2 eV too low. Three more were stopped unfinished.", "properties": {"electron barrier": {"bar": "missed, with an error in a change of substrate of 0.63 eV, against a bar of 0.40 and 1.31 for predicting no change", "least_change_taken_as_resolved": "0.65 eV"}, "hole barrier": {"bar": "missed, with an error in a change of substrate of 0.80 eV, against a bar of 0.40 and 1.71 for predicting no change", "least_change_taken_as_resolved": "0.8 eV"}}, "failed": {"a barrier's change between two metals on one substrate": "an error of 0.44 eV, against a bar of 0.40 and 0.38 for predicting no change", "work of separation": "an error in a change of 1.04 J/m², against a bar of 0.45 and 0.54 for predicting no change"}}, "known_limit": "Against measurements of liquid metals on crystals with a gap, this method's works of separation did worse than predicting no change. They are those of ideal, clean faces, and can be many times the measured ones, above all on diamond, SiC and nitrides.", "warnings": ["MoO₂ is taken to have no magnetic order, and so has no spin here, whether or not r²SCAN would give it a moment.", "Nothing tests how far the two crystals would react in time, or whether this interface could be grown. Other faces, endings or oxygen contents can give very different values."], "caution": "Some of these results are doubtful; see the notes after them.", "substrate": {"formula": "SrTiO3", "space_group": "Pm-3m", "lattice_lengths_A": [3.902, 3.902, 3.902], "face": "(100)", "cells_in_the_ending": 1, "outer_planes_before_relaxing": "TiO₂, SrO at 2.0 Å", "on_the_relaxed_bare_face": "each element's outermost atom lies at a depth of 0.0 Å for O, 0.1 Å for Ti and 1.8 Å for Sr", "hse06_gap_eV": 3.34, "r2scan_rvv10_gap_without_spin_orbit_coupling_eV": 2.27, "spin_orbit_coupling_included": true, "bare_ionisation_energy_eV": 7.16, "bare_electron_affinity_eV": 3.82}, "film": {"formula": "MoO2", "space_group": "P2_1/c", "lattice_lengths_A": [5.534, 4.865, 5.636], "face": "(010)", "cells_in_the_ending": 1, "outer_planes_before_relaxing": "O₂, Mo₂ at 1.1 Å, O₂ at 2.1 Å, O₂ at 2.5 Å", "on_the_relaxed_bare_face": "each element's outermost atom lies at a depth of 0.0 Å for O and 1.3 Å for Mo", "note": "The lattice lengths are the unstrained crystal's, and the bare levels the strained film's.", "bare_work_function_eV": 6.24}, "fit": "3 cells of MoO₂(010) on 5 of SrTiO₃(100), with [001] along [011], in 76.1 Å² and 215 atoms; the film is strained by −2.0% and −3.9% in the plane and +3.4% along its normal", "values": {"electron_barrier_eV": 0.37, "hole_barrier_eV": 2.96, "work_of_separation_J_per_m2": 1.03, "shortest_distance_across_A": 1.87, "interface_dipole_eV": 2.05}, "standard_errors": {"electron_barrier_eV": 0.2, "hole_barrier_eV": 0.2, "interface_dipole_eV": 0.2}, "definitions": {"electron_barrier_eV": "The substrate's conduction edge less the Fermi level.", "hole_barrier_eV": "The Fermi level less the substrate's valence edge.", "work_of_separation_J_per_m2": "The energy to part the interface into two relaxed slabs, with the film still strained.", "shortest_distance_across_A": "The shortest distance between an atom of the substrate and one of the film.", "interface_dipole_eV": "How far joining raises the film's levels against the substrate's, from where a common vacuum level puts them.", "standard_errors": "Rough allowances for tied endings, a field in a slab, charge in r²SCAN's bands or a semimetal's gap on the k-mesh. They aren't statistical, and leave out the method's own error."}, "search": ["the learned potential PET-MAD, with D3's dispersion, relaxed 32 placings of 2 pairs of endings, and has a work of separation of 0.48 J/m² for this one", "SrTiO₃ ends, before relaxing and in one cell of its face, in TiO₂, SrO at 2.0 Å", "MoO₂ ends, before relaxing and in one cell of its face, in O₂, Mo₂ at 1.1 Å, O₂ at 2.1 Å, O₂ at 2.5 Å"], "other_endings": ["in the same DFT with SrTiO₃ ending in SrO, TiO₂ at 2.0 Å, which ranks 0.49 J/m² behind: electron barrier 2.64 eV, hole barrier 0.70 eV, dipole +2.35 eV and work of separation 0.54 J/m², with a bare ionisation energy of 4.59 eV for SrTiO₃ and O–Sr nearest across (its joined cell's furthest atom, of O, moved 1.08 Å; less sure, for charge in r²SCAN's own bands)"], "bonding": "shortest distance across 1.87 Å (Mo–O, the film's atom first); contacts within 1.17 times their covalent radii and 0.7 Å of both atoms' shortest: Mo–O 2.6 per nm² at 1.87–1.90 Å, O–Ti 3.9 per nm² at 1.92–2.20 Å", "structure": {"cell_A": [[3.902, 3.902, 0.0], [-11.706, 7.804, 0.0], [0.0, 0.0, 46.08]], "symbols": "Sr O Ti O O Sr O Ti O O Sr O Ti O O Sr O Ti O O Sr O Ti O O Sr O Ti O O Sr O Ti O O Sr O Ti O O Sr O Ti O O Sr O Ti O O Sr O Ti O O Sr O Ti O O Sr O Ti O O Sr O Ti O O Sr O Ti O O Sr O Ti O O Sr O Ti O O Sr O Ti O O Sr O Ti O O Sr O Ti O O Sr O Ti O O Sr O Ti O O Sr O Ti O O Sr O Ti O O Sr O Ti O O O O Mo Mo O O O O Mo Mo O O O O Mo Mo O O O O Mo Mo O O O O Mo Mo O O O O Mo Mo O O O O Mo Mo O O O O Mo Mo O O O O Mo Mo O O O O Mo Mo O O O O Mo Mo O O O O Mo Mo O O O O Mo Mo O O O O Mo Mo O O O O Mo Mo O O", "substrate_atoms": 125, "positions_from_the_learned_potential_A": [[-7.8, 7.81, 7.01], [-5.86, 9.75, 6.8], [-5.85, 9.76, 8.7], [-7.81, 9.75, 8.75], [-5.85, 7.8, 8.74], [-7.8, 7.8, 10.75], [-5.85, 9.75, 10.71], [-5.85, 9.76, 12.65], [-7.8, 9.76, 12.65], [-5.85, 7.8, 12.65], [-7.8, 7.8, 14.6], [-5.85, 9.76, 14.6], [-5.85, 9.76, 16.55], [-7.8, 9.76, 16.55], [-5.85, 7.8, 16.55], [-7.8, 7.8, 18.5], [-5.85, 9.76, 18.5], [-5.9, 9.73, 20.47], [-7.79, 9.79, 20.43], [-5.83, 7.83, 20.43], [-7.86, 7.79, 22.51], [-5.83, 9.81, 22.39], [-5.92, 9.64, 24.3], [-7.73, 9.79, 24.29], [-5.84, 7.81, 24.2], [-3.9, 3.9, 7.01], [-1.95, 5.85, 6.8], [-1.95, 5.85, 8.7], [-3.9, 5.85, 8.75], [-1.95, 3.9, 8.74], [-3.9, 3.9, 10.75], [-1.95, 5.85, 10.71], [-1.95, 5.85, 12.65], [-3.9, 5.85, 12.65], [-1.95, 3.9, 12.65], [-3.9, 3.9, 14.6], [-1.95, 5.85, 14.6], [-1.95, 5.85, 16.55], [-3.9, 5.85, 16.55], [-1.95, 3.9, 16.55], [-3.9, 3.9, 18.5], [-1.95, 5.85, 18.5], [-1.98, 5.81, 20.42], [-3.88, 5.86, 20.39], [-1.92, 3.91, 20.42], [-3.91, 3.85, 22.46], [-1.96, 5.84, 22.36], [-2.03, 5.8, 24.2], [-3.86, 5.9, 24.34], [-1.93, 3.96, 24.26], [-3.9, 7.81, 7.01], [-5.86, 5.85, 6.8], [-5.85, 5.85, 8.7], [-7.81, 5.85, 8.75], [-1.95, 7.8, 8.74], [-3.9, 7.8, 10.75], [-5.85, 5.85, 10.71], [-5.85, 5.85, 12.65], [-7.8, 5.85, 12.65], [-5.85, 3.9, 12.65], [-3.9, 7.8, 14.6], [-5.85, 5.85, 14.6], [-5.85, 5.85, 16.55], [-7.8, 5.85, 16.55], [-5.85, 3.9, 16.55], [-3.9, 7.8, 18.5], [-5.85, 5.85, 18.5], [-5.89, 5.81, 20.42], [-7.78, 5.88, 20.44], [-5.85, 3.92, 20.42], [-3.94, 7.78, 22.45], [-5.77, 5.87, 22.34], [-5.91, 5.77, 24.17], [-7.73, 5.87, 24.21], [-5.8, 3.92, 24.15], [-11.7, 7.81, 7.01], [-9.76, 9.75, 6.8], [1.95, 1.95, 8.7], [-0.0, 1.95, 8.75], [-9.76, 7.8, 8.74], [-11.7, 7.8, 10.75], [-9.76, 9.75, 10.71], [1.95, 1.95, 12.65], [0.0, 1.95, 12.65], [-9.76, 7.8, 12.65], [0.0, 0.0, 14.6], [1.95, 1.95, 14.6], [1.95, 1.95, 16.55], [0.0, 1.95, 16.55], [-9.76, 7.8, 16.55], [0.0, 0.0, 18.5], [1.95, 1.95, 18.5], [-9.79, 9.71, 20.48], [0.01, 1.95, 20.47], [-9.73, 7.83, 20.43], [3.86, 3.86, 22.54], [-9.7, 9.78, 22.41], [1.83, 1.87, 24.33], [0.01, 1.97, 24.16], [-9.73, 7.86, 24.37], [0.0, 3.9, 7.01], [-1.95, 1.95, 6.8], [-1.95, 1.95, 8.7], [-0.0, 5.85, 8.75], [1.95, 3.9, 8.74], [0.0, 3.9, 10.75], [-1.95, 1.95, 10.71], [-1.95, 1.95, 12.65], [-0.0, 5.85, 12.65], [1.95, 3.9, 12.65], [0.0, 3.9, 14.6], [-1.95, 1.95, 14.6], [-1.95, 1.95, 16.55], [-0.0, 5.85, 16.55], [1.95, 3.9, 16.55], [0.0, 3.9, 18.5], [-1.95, 1.95, 18.5], [-1.99, 1.9, 20.48], [0.01, 5.89, 20.41], [1.95, 3.92, 20.43], [-0.03, 3.87, 22.5], [-2.02, 1.95, 22.4], [-2.05, 1.9, 24.33], [0.02, 5.86, 24.34], [1.98, 3.97, 24.37], [-4.07, 4.09, 39.28], [-1.35, 3.76, 39.05], [-4.17, 8.79, 37.9], [-0.09, 2.98, 37.83], [-3.04, 7.36, 37.06], [-0.52, 6.62, 37.02], [-2.45, 4.74, 36.51], [0.24, 4.2, 36.45], [-3.29, 6.2, 35.43], [-0.97, 5.51, 35.37], [-4.5, 7.53, 34.48], [-1.79, 6.98, 34.38], [-3.75, 5.02, 33.99], [-1.24, 4.26, 33.91], [-4.22, 8.76, 32.94], [-0.03, 2.98, 32.88], [-3.0, 7.47, 31.93], [-0.5, 6.71, 31.84], [-2.46, 4.74, 31.43], [0.24, 4.19, 31.32], [-3.28, 6.23, 30.45], [-0.97, 5.52, 30.38], [-4.48, 7.55, 29.35], [-1.79, 6.97, 29.29], [-3.72, 5.09, 28.82], [-1.21, 4.32, 28.71], [-4.17, 8.81, 27.98], [-0.07, 2.88, 27.87], [-2.89, 8.11, 26.74], [-4.09, 3.78, 26.52], [1.13, 2.79, 39.28], [-7.85, 10.26, 39.05], [-2.87, 3.59, 37.9], [-6.59, 9.49, 37.83], [-1.74, 2.16, 37.06], [0.78, 1.42, 37.02], [2.75, 3.44, 36.51], [-10.16, 6.8, 36.45], [1.91, 4.9, 35.43], [-11.37, 8.11, 35.37], [-3.2, 2.32, 34.48], [-0.49, 1.78, 34.38], [1.45, 3.72, 33.99], [-7.75, 10.76, 33.91], [-2.92, 3.56, 32.94], [-6.53, 9.48, 32.88], [-1.71, 2.26, 31.93], [0.8, 1.5, 31.87], [2.73, 3.44, 31.44], [-10.16, 6.82, 31.35], [1.91, 4.93, 30.45], [0.32, 0.34, 30.42], [-3.21, 2.33, 29.36], [-0.49, 1.79, 29.31], [1.46, 3.82, 28.77], [-7.72, 10.86, 28.8], [-2.87, 3.51, 27.95], [-6.59, 9.47, 27.92], [-1.65, 2.54, 26.74], [1.19, 2.28, 26.51], [-5.37, 9.29, 39.28], [-6.55, 5.06, 39.05], [-9.37, 10.09, 37.9], [-5.29, 4.28, 37.83], [-8.24, 8.66, 37.06], [-5.72, 7.92, 37.02], [-7.66, 6.04, 36.51], [-4.96, 5.5, 36.45], [-8.49, 7.5, 35.43], [-6.17, 6.81, 35.37], [-9.7, 8.83, 34.48], [-7.0, 8.29, 34.38], [-8.96, 6.32, 33.99], [-6.45, 5.56, 33.91], [-9.42, 10.07, 32.94], [-5.23, 4.28, 32.88], [-8.2, 8.77, 31.95], [-5.69, 8.02, 31.85], [-7.64, 6.06, 31.46], [-4.94, 5.51, 31.35], [-8.47, 7.53, 30.48], [-6.15, 6.85, 30.4], [-9.71, 8.85, 29.45], [-6.97, 8.32, 29.36], [-8.92, 6.43, 28.87], [-6.43, 5.64, 28.84], [-9.39, 10.02, 28.05], [-5.26, 4.26, 27.94], [-8.14, 9.08, 26.92], [-5.38, 9.26, 26.48]], "relaxed_positions_A": [[-7.8, 7.81, 7.01], [-5.86, 9.75, 6.8], [-5.85, 9.76, 8.7], [-7.81, 9.75, 8.75], [-5.85, 7.8, 8.74], [-7.8, 7.8, 10.75], [-5.85, 9.75, 10.71], [-5.85, 9.76, 12.65], [-7.8, 9.76, 12.65], [-5.85, 7.8, 12.65], [-7.8, 7.8, 14.6], [-5.85, 9.76, 14.6], [-5.85, 9.76, 16.55], [-7.8, 9.76, 16.55], [-5.85, 7.8, 16.55], [-7.8, 7.8, 18.5], [-5.85, 9.76, 18.5], [-5.87, 9.76, 20.44], [-7.8, 9.77, 20.32], [-5.84, 7.8, 20.44], [-7.78, 7.8, 22.34], [-6.13, 9.79, 22.4], [-5.64, 9.74, 24.26], [-6.47, 10.35, 25.78], [-5.97, 7.85, 24.16], [-3.9, 3.9, 7.01], [-1.95, 5.85, 6.8], [-1.95, 5.85, 8.7], [-3.9, 5.85, 8.75], [-1.95, 3.9, 8.74], [-3.9, 3.9, 10.75], [-1.95, 5.85, 10.71], [-1.95, 5.85, 12.65], [-3.9, 5.85, 12.65], [-1.95, 3.9, 12.65], [-3.9, 3.9, 14.6], [-1.95, 5.85, 14.6], [-1.95, 5.85, 16.55], [-3.9, 5.85, 16.55], [-1.95, 3.9, 16.55], [-3.9, 3.9, 18.5], [-1.95, 5.85, 18.5], [-1.95, 5.82, 20.41], [-3.89, 5.81, 20.43], [-1.92, 3.9, 20.38], [-3.9, 3.88, 22.38], [-1.98, 5.53, 22.54], [-1.85, 6.0, 24.38], [-3.95, 5.94, 24.36], [-2.07, 4.82, 25.84], [-3.9, 7.81, 7.01], [-5.86, 5.85, 6.8], [-5.85, 5.85, 8.7], [-7.81, 5.85, 8.75], [-1.95, 7.8, 8.74], [-3.9, 7.8, 10.75], [-5.85, 5.85, 10.71], [-5.85, 5.85, 12.65], [-7.8, 5.85, 12.65], [-5.85, 3.9, 12.65], [-3.9, 7.8, 14.6], [-5.85, 5.85, 14.6], [-5.85, 5.85, 16.55], [-7.8, 5.85, 16.55], [-5.85, 3.9, 16.55], [-3.9, 7.8, 18.5], [-5.85, 5.85, 18.5], [-5.84, 5.86, 20.47], [-7.82, 5.85, 20.52], [-5.88, 3.86, 20.53], [-3.84, 7.77, 22.42], [-5.77, 5.87, 22.38], [-5.75, 5.96, 24.31], [-7.79, 5.83, 24.09], [-5.75, 3.86, 24.08], [-11.7, 7.81, 7.01], [-9.76, 9.75, 6.8], [1.95, 1.95, 8.7], [-0.0, 1.95, 8.75], [-9.76, 7.8, 8.74], [-11.7, 7.8, 10.75], [-9.76, 9.75, 10.71], [1.95, 1.95, 12.65], [0.0, 1.95, 12.65], [-9.76, 7.8, 12.65], [0.0, 0.0, 14.6], [1.95, 1.95, 14.6], [1.95, 1.95, 16.55], [0.0, 1.95, 16.55], [-9.76, 7.8, 16.55], [0.0, 0.0, 18.5], [1.95, 1.95, 18.5], [-9.72, 9.76, 20.46], [0.01, 1.94, 20.48], [-9.73, 7.81, 20.45], [3.91, 3.92, 22.29], [-9.59, 9.89, 22.34], [1.64, 1.86, 24.33], [-0.08, 2.08, 23.96], [-9.66, 7.96, 23.98], [0.0, 3.9, 7.01], [-1.95, 1.95, 6.8], [-1.95, 1.95, 8.7], [-0.0, 5.85, 8.75], [1.95, 3.9, 8.74], [0.0, 3.9, 10.75], [-1.95, 1.95, 10.71], [-1.95, 1.95, 12.65], [0.0, 5.85, 12.65], [1.95, 3.9, 12.65], [0.0, 3.9, 14.6], [-1.95, 1.95, 14.6], [-1.95, 1.95, 16.55], [0.0, 5.85, 16.55], [1.95, 3.9, 16.55], [0.0, 3.9, 18.5], [-1.95, 1.95, 18.5], [-1.94, 1.95, 20.47], [-0.03, 5.89, 20.45], [1.92, 3.94, 20.4], [0.02, 3.92, 22.26], [-2.02, 2.01, 22.4], [-1.96, 1.59, 24.42], [0.1, 5.66, 24.25], [2.27, 3.75, 24.33], [-3.83, 4.12, 38.89], [-1.11, 3.79, 38.66], [-3.93, 8.82, 37.51], [0.15, 3.01, 37.44], [-2.8, 7.39, 36.67], [-0.28, 6.65, 36.63], [-2.21, 4.77, 36.12], [0.48, 4.22, 36.06], [-3.05, 6.23, 35.04], [-0.73, 5.53, 34.98], [-4.26, 7.55, 34.09], [-1.55, 7.01, 33.99], [-3.51, 5.04, 33.6], [-1.0, 4.29, 33.52], [-3.98, 8.79, 32.55], [0.21, 3.0, 32.49], [-2.76, 7.47, 31.56], [-0.26, 6.74, 31.45], [-2.19, 4.77, 31.06], [0.46, 4.24, 30.94], [-3.04, 6.22, 30.06], [-0.7, 5.6, 29.97], [-4.14, 7.6, 29.09], [-1.62, 7.06, 28.95], [-3.54, 5.02, 28.39], [-0.97, 4.4, 28.42], [-3.84, 8.77, 27.62], [-0.1, 2.96, 27.45], [-2.47, 8.97, 26.23], [-4.21, 3.15, 26.52], [1.37, 2.82, 38.89], [-7.61, 10.29, 38.66], [-2.63, 3.62, 37.51], [-6.35, 9.51, 37.44], [-1.5, 2.19, 36.67], [1.02, 1.45, 36.63], [2.99, 3.47, 36.12], [-9.92, 6.83, 36.06], [2.15, 4.93, 35.04], [-11.13, 8.14, 34.98], [-2.96, 2.35, 34.09], [-0.25, 1.81, 33.99], [1.69, 3.74, 33.6], [-7.51, 10.79, 33.52], [-2.68, 3.59, 32.55], [-6.29, 9.51, 32.49], [-1.48, 2.28, 31.53], [1.03, 1.52, 31.47], [2.96, 3.47, 31.04], [-9.95, 6.83, 30.96], [2.1, 4.93, 29.98], [0.53, 0.38, 30.01], [-2.9, 2.36, 28.96], [-0.33, 1.79, 28.86], [1.61, 3.67, 28.37], [-7.5, 10.91, 28.47], [-2.39, 3.65, 27.3], [-6.7, 9.46, 27.41], [-1.56, 2.15, 26.21], [1.28, 2.08, 26.25], [-5.13, 9.32, 38.89], [-6.31, 5.09, 38.66], [-9.13, 10.12, 37.51], [-5.05, 4.31, 37.44], [-8.0, 8.69, 36.67], [-5.48, 7.95, 36.63], [-7.42, 6.07, 36.12], [-4.72, 5.53, 36.06], [-8.25, 7.53, 35.04], [-5.93, 6.84, 34.98], [-9.46, 8.85, 34.09], [-6.76, 8.31, 33.99], [-8.72, 6.35, 33.6], [-6.21, 5.59, 33.52], [-9.18, 10.09, 32.55], [-4.99, 4.3, 32.49], [-7.97, 8.77, 31.58], [-5.45, 8.02, 31.51], [-7.4, 6.06, 31.08], [-4.7, 5.54, 30.97], [-8.26, 7.51, 30.08], [-5.94, 6.89, 30.04], [-9.41, 8.85, 29.11], [-6.8, 8.37, 29.06], [-8.68, 6.29, 28.44], [-6.13, 5.79, 28.54], [-9.0, 9.93, 27.65], [-5.17, 4.34, 27.54], [-8.15, 8.5, 26.62], [-5.24, 8.12, 26.68]], "largest_force_eV_per_A": 0.199}, "notes_on_the_results": {"warnings": ["The Fermi level has reached r²SCAN's own conduction band, whose carriers hold it back, so the barriers are less sure. The edges are read just behind the relaxed atoms.", "The joined cell has rearranged, moving an atom of O in SrTiO₃ by 2.0 Å and an atom of O in MoO₂ by 1.5 Å, and another search could end elsewhere.", "The crystals have begun to react or mix, and the values include that. These atoms have lost at least half of their shortest bonds to their own crystal, and are bonded to the other: 2 O of SrTiO₃ (from Ti to Mo)."]}, "run_times": ["structure search with the learned potential PET-MAD and D3 (215 atoms): 630 s on 16 vCPUs (Intel Xeon).", "r²SCAN+rVV10 potentials and edges of a bulk crystal in our DFT code (5 atoms): 4 s on 16 vCPUs (AMD EPYC).", "HSE06 band edges of a bulk crystal in our DFT code (5 atoms): 5 s on 16 vCPUs (Intel Xeon).", "r²SCAN+rVV10 relaxation of a slab in our DFT code, 7 runs (90 to 215 atoms): 153 to 3,829 s each on 16 vCPUs (AMD EPYC, Intel Xeon).", "r²SCAN+rVV10 single point of a slab in our DFT code, 5 runs (90 to 215 atoms): 93 to 538 s each on 16 vCPUs (AMD EPYC, Intel Xeon)."]}